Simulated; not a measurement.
{"series": "Selective deposition: each precursor on a layer of Hhfac [hexafluoroacetylacetone (enol)] on bare Ru(0001)", "what_changes": "the precursor", "about": "These values are gathered from the members' own records, and the series may have further members that aren't given here. A pair of members is compared in the methods that have both. The methods disagree on it if two put it in opposite orders, each by more than any stated margin, and it's otherwise too close to tell if one is within that margin. Signs are counted likewise. A percentage is null where the mean size is within the margin. Agreement between methods doesn't show that they're right.", "quantities": [{"quantity": "the whole precursor's adsorption energy on the full layer, in eV", "methods_and_checks": ["Plane-wave PAW DFT on slabs in the DFT code. Learned potentials proposed the structures, r²SCAN+rVV10 converged them, and any other method is a single point on those. Energies have no zero-point terms. Each member has the fastest of its searched reactions, by transition-state theory at 250 °C and 10 Pa, so the sort can change along the series. A product can fall back until its by-product leaves, or until a further step uses it up, which is assumed to take a second. An H atom that splits off an arriving molecule on a metal is assumed not to return. The layer is one packing in a small periodic cell, on an ideal slab, and a missing molecule repeats in every cell. A real layer has a range of gaps, and boundaries and dirt, and can spread aside to make room. A co-reactant can also change it, as by hydrolysing a silane's remaining ligands. So these numbers don't say whether a real film grows. No barrier in a layer has been checked against a measurement. Forty cases on layers were searched again, from another seed and with twice the effort. In r²SCAN+rVV10, 76 bound states moved by 0.06 eV on average (5% of the binding), and three were lower by 0.2 to 0.9 eV. 126 reactions' tops moved by 0.15 eV (13% of their mean distance from the gas's level): 12 were lower by 0.2 to 1.3 eV, and 14 higher by 0.2 to 1.0. So the fastest rate at 250 °C moved over a hundredfold on 17 of 75 faces. Both searches share their potentials and their rules for sites, and can miss the same path. These are calculated steps on ideal slabs, and no forecast of whether or where a film grows, even where the methods agree. A rule that we built on such steps called 22 of 50 published cases of selective deposition rightly (44%), where always saying “no selectivity” gets 25."], "members": [{"member": "Hf(NMe₂)₄ [tetrakis(dimethylamido)hafnium]", "r²SCAN+rVV10": -0.87, "rev-vdW-DF2": -0.73, "optB88-vdW": -1.09}, {"member": "HfCl₄ [hafnium tetrachloride]", "r²SCAN+rVV10": -0.42, "rev-vdW-DF2": -0.31, "optB88-vdW": -0.49}, {"member": "HfCp(NMe₂)₃ [(cyclopentadienyl)tris(dimethylamido)hafnium]", "r²SCAN+rVV10": -0.83, "rev-vdW-DF2": -0.7, "optB88-vdW": -1.05}, {"member": "Ru(EtCp)₂ [bis(ethylcyclopentadienyl)ruthenium]", "r²SCAN+rVV10": -0.74, "rev-vdW-DF2": -0.62, "optB88-vdW": -0.92}]}, {"quantity": "the energy of the fastest reaction's top on the full layer, from the reactants, in eV", "methods_and_checks": ["Plane-wave PAW DFT on slabs in the DFT code. Learned potentials proposed the structures, r²SCAN+rVV10 converged them, and any other method is a single point on those. Energies have no zero-point terms. Each member has the fastest of its searched reactions, by transition-state theory at 250 °C and 10 Pa, so the sort can change along the series. A product can fall back until its by-product leaves, or until a further step uses it up, which is assumed to take a second. An H atom that splits off an arriving molecule on a metal is assumed not to return. The layer is one packing in a small periodic cell, on an ideal slab, and a missing molecule repeats in every cell. A real layer has a range of gaps, and boundaries and dirt, and can spread aside to make room. A co-reactant can also change it, as by hydrolysing a silane's remaining ligands. So these numbers don't say whether a real film grows. No barrier in a layer has been checked against a measurement. Forty cases on layers were searched again, from another seed and with twice the effort. In r²SCAN+rVV10, 76 bound states moved by 0.06 eV on average (5% of the binding), and three were lower by 0.2 to 0.9 eV. 126 reactions' tops moved by 0.15 eV (13% of their mean distance from the gas's level): 12 were lower by 0.2 to 1.3 eV, and 14 higher by 0.2 to 1.0. So the fastest rate at 250 °C moved over a hundredfold on 17 of 75 faces. Both searches share their potentials and their rules for sites, and can miss the same path. These are calculated steps on ideal slabs, and no forecast of whether or where a film grows, even where the methods agree. A rule that we built on such steps called 22 of 50 published cases of selective deposition rightly (44%), where always saying “no selectivity” gets 25."], "members": [{"member": "Hf(NMe₂)₄ [tetrakis(dimethylamido)hafnium]", "note": "Hf(NMe₂)₄ → C₈H₂₃HfN₄* + H*, by C–H scission. Its product has a HfC₈H₂₃N₄ with no bond to the face or the layer. Whether that would stay wasn't calculated. Somewhere on its path inhibitors have moved across the face, with no barrier calculated for that.", "r²SCAN+rVV10": -0.03, "rev-vdW-DF2": 0.18, "optB88-vdW": -0.23}, {"member": "HfCl₄ [hafnium tetrachloride]", "note": "HfCl₄ → HfCl₃* + Cl*. Its top is a constrained structure, and no saddle. Somewhere on its path inhibitors have moved across the face, with no barrier calculated for that.", "r²SCAN+rVV10": 0.05, "rev-vdW-DF2": 0.34, "optB88-vdW": 0.14}, {"member": "HfCp(NMe₂)₃ [(cyclopentadienyl)tris(dimethylamido)hafnium]", "note": "HfCp(NMe₂)₃ → C₁₁H₂₂HfN₃* + H*, by C–H scission. Its product has a HfC₁₁H₂₂N₃ with no bond to the face or the layer. Whether that would stay wasn't calculated. Somewhere on its path inhibitors have moved across the face, with no barrier calculated for that.", "r²SCAN+rVV10": -0.14, "rev-vdW-DF2": 0.1, "optB88-vdW": -0.34}, {"member": "Ru(EtCp)₂ [bis(ethylcyclopentadienyl)ruthenium]", "note": "Ru(EtCp)₂ → C₁₄H₁₇Ru* + H*, by C–H scission. Somewhere on its path inhibitors have moved across the face, with no barrier calculated for that.", "r²SCAN+rVV10": 0.27, "rev-vdW-DF2": 0.48, "optB88-vdW": 0.15}]}, {"quantity": "the whole precursor's adsorption energy on the layer with one molecule missing, in eV", "methods_and_checks": ["Plane-wave PAW DFT on slabs in the DFT code. Learned potentials proposed the structures, r²SCAN+rVV10 converged them, and any other method is a single point on those. Energies have no zero-point terms. Each member has the fastest of its searched reactions, by transition-state theory at 250 °C and 10 Pa, so the sort can change along the series. A product can fall back until its by-product leaves, or until a further step uses it up, which is assumed to take a second. An H atom that splits off an arriving molecule on a metal is assumed not to return. The layer is one packing in a small periodic cell, on an ideal slab, and a missing molecule repeats in every cell. A real layer has a range of gaps, and boundaries and dirt, and can spread aside to make room. A co-reactant can also change it, as by hydrolysing a silane's remaining ligands. So these numbers don't say whether a real film grows. No barrier in a layer has been checked against a measurement. Forty cases on layers were searched again, from another seed and with twice the effort. In r²SCAN+rVV10, 76 bound states moved by 0.06 eV on average (5% of the binding), and three were lower by 0.2 to 0.9 eV. 126 reactions' tops moved by 0.15 eV (13% of their mean distance from the gas's level): 12 were lower by 0.2 to 1.3 eV, and 14 higher by 0.2 to 1.0. So the fastest rate at 250 °C moved over a hundredfold on 17 of 75 faces. Both searches share their potentials and their rules for sites, and can miss the same path. These are calculated steps on ideal slabs, and no forecast of whether or where a film grows, even where the methods agree. A rule that we built on such steps called 22 of 50 published cases of selective deposition rightly (44%), where always saying “no selectivity” gets 25."], "members": [{"member": "Hf(NMe₂)₄ [tetrakis(dimethylamido)hafnium]", "r²SCAN+rVV10": -1.72, "rev-vdW-DF2": -1.35, "optB88-vdW": -1.7}, {"member": "HfCl₄ [hafnium tetrachloride]", "r²SCAN+rVV10": -2.97, "rev-vdW-DF2": -2.42, "optB88-vdW": -2.39}, {"member": "HfCp(NMe₂)₃ [(cyclopentadienyl)tris(dimethylamido)hafnium]", "r²SCAN+rVV10": -2.55, "rev-vdW-DF2": -2.12, "optB88-vdW": -2.29}, {"member": "Ru(EtCp)₂ [bis(ethylcyclopentadienyl)ruthenium]", "r²SCAN+rVV10": -1.37, "rev-vdW-DF2": -0.96, "optB88-vdW": -1.31}]}, {"quantity": "the energy of the fastest reaction's top on the layer with one molecule missing, from the reactants, in eV", "methods_and_checks": ["Plane-wave PAW DFT on slabs in the DFT code. Learned potentials proposed the structures, r²SCAN+rVV10 converged them, and any other method is a single point on those. Energies have no zero-point terms. Each member has the fastest of its searched reactions, by transition-state theory at 250 °C and 10 Pa, so the sort can change along the series. A product can fall back until its by-product leaves, or until a further step uses it up, which is assumed to take a second. An H atom that splits off an arriving molecule on a metal is assumed not to return. The layer is one packing in a small periodic cell, on an ideal slab, and a missing molecule repeats in every cell. A real layer has a range of gaps, and boundaries and dirt, and can spread aside to make room. A co-reactant can also change it, as by hydrolysing a silane's remaining ligands. So these numbers don't say whether a real film grows. No barrier in a layer has been checked against a measurement. Forty cases on layers were searched again, from another seed and with twice the effort. In r²SCAN+rVV10, 76 bound states moved by 0.06 eV on average (5% of the binding), and three were lower by 0.2 to 0.9 eV. 126 reactions' tops moved by 0.15 eV (13% of their mean distance from the gas's level): 12 were lower by 0.2 to 1.3 eV, and 14 higher by 0.2 to 1.0. So the fastest rate at 250 °C moved over a hundredfold on 17 of 75 faces. Both searches share their potentials and their rules for sites, and can miss the same path. These are calculated steps on ideal slabs, and no forecast of whether or where a film grows, even where the methods agree. A rule that we built on such steps called 22 of 50 published cases of selective deposition rightly (44%), where always saying “no selectivity” gets 25."], "members": [{"member": "Hf(NMe₂)₄ [tetrakis(dimethylamido)hafnium]", "note": "Hf(NMe₂)₄ → C₈H₂₃HfN₄* + H*, by C–H scission.", "r²SCAN+rVV10": -1.54, "rev-vdW-DF2": -1.17, "optB88-vdW": -1.49}, {"member": "HfCl₄ [hafnium tetrachloride]", "note": "HfCl₄ → HfCl₃* + Cl*.", "r²SCAN+rVV10": -2.54, "rev-vdW-DF2": -2.05, "optB88-vdW": -2.03}, {"member": "HfCp(NMe₂)₃ [(cyclopentadienyl)tris(dimethylamido)hafnium]", "note": "HfCp(NMe₂)₃ → C₁₁H₂₂HfN₃* + H*, by C–H scission. Its product has a HfC₁₁H₂₂N₃ with no bond to the face or the layer. Whether that would stay wasn't calculated.", "r²SCAN+rVV10": -1.57, "rev-vdW-DF2": -1.23, "optB88-vdW": -1.49}, {"member": "Ru(EtCp)₂ [bis(ethylcyclopentadienyl)ruthenium]", "note": "Ru(EtCp)₂ → C₁₄H₁₇Ru* + H*, by C–H scission.", "r²SCAN+rVV10": -1.36, "rev-vdW-DF2": -0.93, "optB88-vdW": -1.05}]}]}